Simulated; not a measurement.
{"formula": "Lu2Ge2O7", "space_group": "Fd-3m", "property": "orbital make-up of the electronic states", "method": {"name": "r²SCAN, with Löwdin's projections of the states", "program": "our DFT code", "known_error": "In our tests on 61 crystals, our DFT code and VASP agreed within 0.05 eV on a centre and 1 point on a share nine times in ten, but another choice of orbitals often changes a share by 10 to 60% of itself, and typically moves a centre by 0.1 eV, or by 0.3 for an early metal's d and 0.7 for a metal's p."}, "notes": ["Our DFT code projects the states on free atoms' orbitals, made orthogonal by Löwdin's method, and our own script averages over energy, so counts and shares are approximate.", "A shell's centre is the mean energy of the middle 80% of its filled states, over all its element's atoms, and its marks are the means around their 10% and 90% points. Its count includes its share of the bonds, so a formally empty shell has one too.", "What a shell has below the lowest energy that is counted, as in the 2s bands of N, O and F, is left out, so its count can be short.", "Energies are from the valence-band top, and states are counted down to −12 eV, or −17 for Ge 4s. A shell may have gaps between its marks, so its centre is a mean and needn't be a level. Weight in a distant band can pull a mark far out, and the centre too.", "The shares of the highest filled and the lowest empty state are means over any states that are degenerate with them. Those within 0.3 eV can differ, since a flatter band nearby can outweigh that state.", "The d shell of Lu is wide enough to take in part of the neighbours' states, so its weight in the filled states can be too high.", "r²SCAN puts Lu's filled 4f levels too high, so their centre is too shallow, and their share of the highest filled states can be too high.", "These states are calculated without spin–orbit coupling, which would split Lu 4f.", "The remaining notes are on the crystal's structure and ground state.", "The gap in r²SCAN is typically 20 to 30% too narrow, by our tests."], "caution": "Some of these results are doubtful; see the notes after them.", "values": {"filled_shells": {"Lu 5d": {"electrons_per_atom": 1.1, "centre_eV": -3.02, "lower_mark_eV": -4.9, "upper_mark_eV": -1.1}, "Lu 4f": {"electrons_per_atom": 14.0, "centre_eV": -1.94, "lower_mark_eV": -2.3, "upper_mark_eV": -1.4}, "Ge 4s": {"electrons_per_atom": 0.6, "centre_eV": -7.44, "lower_mark_eV": -8.7, "upper_mark_eV": -4.1}, "Ge 4p": {"electrons_per_atom": 1.0, "centre_eV": -4.5, "lower_mark_eV": -6.6, "upper_mark_eV": -2.0}, "O 2p": {"electrons_per_atom": 5.0, "centre_eV": -2.57, "lower_mark_eV": -5.6, "upper_mark_eV": -0.6}}, "shares_within_0.3_eV_of_the_valence_band_top_percent": {"O 2p": 88, "Lu 4f": 9, "Lu 5d": 1, "the rest": 1}, "shares_within_0.3_eV_of_the_conduction_band_bottom_percent": {"Ge 4s": 40, "O 2p": 15, "Lu 5d": 1, "the rest": 44}, "shares_of_the_highest_filled_state_percent": {"O 2p": 90, "Lu 4f": 8, "Lu 5d": 1, "the rest": 1}, "shares_of_the_lowest_empty_state_percent": {"Ge 4s": 40, "O 2p": 12, "Lu 5d": 1, "the rest": 48}}, "structure": {"origin_choice": 2, "cell": {"a": 9.815}, "sites": [["Lu", "16c", 0, 0, 0], ["Ge", "16d", 0.5, 0.5, 0.5], ["O", "8a", 0.125, 0.125, 0.125], ["O", "48f", 0.4218, 0.125, 0.125]], "relaxed_in": "r²SCAN", "starting_structure": "a guess, made by putting other elements into another crystal's structure, and relaxing or resizing it with learned potentials"}, "ground_state": {"method": "r²SCAN", "program": "our DFT code", "energy_above_hull_meV_per_atom": 0, "magnetic_order": "none"}, "notes_on_the_results": {"notes": ["The rest of the states lies in shells that aren't named, such as most elements' outer s, or in no orbital, as between the atoms. At the conduction-band bottom it is so large that the named shells are a poor description. Most metals' empty p shells aren't projected on, so their neighbours' counts and shares take in part of that weight."]}, "run_times": {"this_property": ["Our DFT code, r²SCAN single point with density of states (22 atoms, 5×5×5 k-mesh, 10×10×10 k-mesh for the density of states): 15 s on 16 vCPUs (AMD EPYC)."]}}